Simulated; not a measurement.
{"formula": "CaCoPN", "space_group": "P4/nmm", "property": "magnetic ground state among collinear orders", "method": {"name": "r²SCAN", "program": "dft", "known_error": "On metals of V to Ni other than oxides and halides in our tests, it told rightly whether a magnet has a net moment or is an antiferromagnet in 82 of 96, made strong magnets' net moments 14% too large on average, and gave moments to 13 of 22 that have no magnetic order. Its competing phases and elements may have used any of our builds. Put on one zero, their energies agreed within 0.13 meV per atom in nine of ten, but about one magnetic run in fifty ended in another state."}, "structure": {"origin_choice": 2, "cell": {"a": 3.612, "c": 8.065}, "sites": [["Ca", "2c", 0.25, 0.25, 0.3494], ["Co", "2a", 0.75, 0.25, 0], ["P", "2c", 0.25, 0.25, 0.8479], ["N", "2c", 0.25, 0.25, 0.6448]], "relaxed_in": "r²SCAN", "starting_structure": "a guess, made by putting other elements into another crystal's structure, and relaxing or resizing it with learned potentials"}, "values": {"magnetic_order": "none", "kind_of_order_is_decided_in_this_method": true, "net_moment_μB_per_formula_unit": 0.0}, "ground_state": {"method": "r²SCAN", "program": "dft", "energy_above_hull_meV_per_atom": 0}, "notes_on_the_results": {"notes": ["No lower state came from starting with parallel or opposed spins."]}}